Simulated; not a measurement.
{"material": "R-3m Bi₂Se₃(0001) on P-3m1 BaMg₂Bi₂(0001)", "family": "junctions of semiconductors and insulators", "design": {"substrate": "BaMg2Bi2", "film": "Bi2Se3", "fit": 1}, "method": "One abrupt interface between two stoichiometric slabs in vacuum, at 0 K, with the film strained to the substrate. Indices are on the axes of each space group's standard setting. Each crystal was relaxed beforehand in r²SCAN+rVV10 in VASP. The learned potential PET-MAD ranked its faces and endings, and with D3 chose the arrangement, and but for magnetic metals and some other magnets set the film's thinning and inner displacements and each slab's far face, which DFT holds as they are. r²SCAN+rVV10 in our DFT code (PAW, 480 eV, dipole correction) relaxed up to 6 Å on each side of the interface, and the same atoms of each slab alone, for up to three pairs of endings. The values are those of the pair with the highest work of separation less the cost of its two cuts, which is the potential's less what the bare slabs gain in DFT. Band edges are those of the unstrained bulk crystals in HSE06, plus any spin–orbit shift, lined up by the atoms' potentials in each slab's middle, and followed to the interface along any field there. The spin–orbit shifts of BaMg₂Bi₂ and Bi₂Se₃ are HSE06's own, on that build. They're how far the whole zone's edges move, against the mean potential, when the coupling is turned on.", "check_against_measurements": {"summary": "The valence offsets were compared with published measurements on 103 pairs, whatever face was measured, and the conduction offsets on 40, many of them derived from measured gaps. They were 0.91 and 0.93 eV off (root mean square). Half of the valence offsets were within 0.38 eV, but 19 missed by over 1 eV, and the worst by 3.9 eV. Sorted afterwards, those with a face that is said to be made neutral by a partly filled plane, or with a warning of a field, did no better than predicting no change, and those with a gap of over 6 eV were about 1.2 eV off. The work and the dipole are unchecked. About a fifth of the library was added after this comparison: most of its magnets, ordered alloys and semimetals, every crystal of over 24 atoms, and those with Pr, Nd or a noble gas.", "properties": {"valence offset": {"bar": "missed, with a mean error in a change of 0.92 eV, against a bar of 0.35 and 1.76 for predicting no change", "least_change_taken_as_resolved": "0.95 eV"}, "conduction offset": {"bar": "missed, with a mean error in a change of 0.70 eV, against a bar of 0.35 and 1.42 for predicting no change", "least_change_taken_as_resolved": "0.95 eV"}}}, "known_limit": "Our DFT code often warns that a k-mesh, which is shifted off Γ, lacks the crystal's symmetry. For 107 bulk crystals with that warning, the HSE06 gaps were within 0.1 eV of VASP's. Its effect on the slabs is untested.", "warnings": ["Nothing tests how far the two crystals would react in time, or whether this interface could be grown. Other faces, endings or oxygen contents can give very different values."], "caution": "Some of these results are doubtful; see the notes after them.", "substrate": {"formula": "BaMg2Bi2", "space_group": "P-3m1", "lattice_lengths_A": [4.86, 4.86, 8.248], "face": "(0001)", "cells_in_the_ending": 1, "outer_planes_before_relaxing": "Mg, Bi at 0.9 Å", "on_the_relaxed_bare_face": "each element's outermost atom lies at a depth of 0.0 Å for Mg, 0.6 Å for Bi and 2.9 Å for Ba", "hse06_gap_eV": 0.49, "r2scan_rvv10_gap_without_spin_orbit_coupling_eV": 1.05, "spin_orbit_coupling_included": true, "bare_ionisation_energy_eV": 3.51, "bare_electron_affinity_eV": 3.02}, "film": {"formula": "Bi2Se3", "space_group": "R-3m", "lattice_lengths_A": [4.148, 4.148, 29.205], "face": "(0001)", "cells_in_the_ending": 1, "outer_planes_before_relaxing": "Se, Bi at 1.6 Å", "on_the_relaxed_bare_face": "each element's outermost atom lies at a depth of 0.0 Å for Se and 1.5 Å for Bi", "note": "The lattice lengths are the unstrained crystal's, and the bare levels the strained film's.", "hse06_gap_eV": null, "r2scan_rvv10_gap_without_spin_orbit_coupling_eV": 0.57, "spin_orbit_coupling_included": true, "bare_ionisation_energy_eV": null, "bare_electron_affinity_eV": null}, "fit": "4 cells of Bi₂Se₃(0001) on 3 of BaMg₂Bi₂(0001), with [11-20] along [1-100], in 61.4 Å² and 105 atoms; the film is strained by +1.5% and +1.5% in the plane and −1.4% along its normal", "values": {"valence_offset_eV": null, "conduction_offset_eV": null, "work_of_separation_J_per_m2": 0.47, "shortest_distance_across_A": 2.8, "interface_dipole_eV": null, "alignment": null}, "standard_errors": {"valence_offset_eV": null, "conduction_offset_eV": null, "interface_dipole_eV": null}, "definitions": {"valence_offset_eV": "The film's valence edge less the substrate's.", "conduction_offset_eV": "The film's conduction edge less the substrate's.", "work_of_separation_J_per_m2": "The energy to part the interface into two relaxed slabs, with the film still strained.", "shortest_distance_across_A": "The shortest distance between an atom of the substrate and one of the film.", "interface_dipole_eV": "How far joining raises the film's levels against the substrate's, from where a common vacuum level puts them.", "standard_errors": "Rough allowances for tied endings, a field in a slab, charge in r²SCAN's bands or a semimetal's gap on the k-mesh. They aren't statistical, and leave out the method's own error."}, "search": ["the learned potential PET-MAD, with D3's dispersion, relaxed 32 placings, and has a work of separation of 0.57 J/m² for this one", "BaMg₂Bi₂ ends, before relaxing and in one cell of its face, in Mg, Bi at 0.9 Å", "Bi₂Se₃ ends, before relaxing and in one cell of its face, in Se, Bi at 1.6 Å"], "other_endings": [], "bonding": "shortest distance across 2.80 Å (Se–Mg, the film's atom first); contacts within 1.17 times their covalent radii and 0.7 Å of both atoms' shortest: Se–Mg 4.9 per nm² at 2.80 Å", "structure": {"cell_A": [[0.0, 8.419, 0.0], [-7.291, -4.209, 0.0], [0.0, 0.0, 64.0]], "symbols": "Mg Bi Ba Bi Mg Mg Bi Ba Bi Mg Mg Bi Ba Bi Mg Mg Bi Ba Bi Mg Mg Bi Ba Bi Mg Mg Bi Ba Bi Mg Mg Bi Ba Bi Mg Mg Bi Ba Bi Mg Mg Bi Ba Bi Mg Se Bi Se Bi Se Se Bi Se Bi Se Se Bi Se Bi Se Se Bi Se Bi Se Se Bi Se Bi Se Se Bi Se Bi Se Se Bi Se Bi Se Se Bi Se Bi Se Se Bi Se Bi Se Se Bi Se Bi Se Se Bi Se Bi Se Se Bi Se Bi Se", "substrate_atoms": 45, "positions_from_the_learned_potential_A": [[-2.43, 1.41, 6.5], [-4.86, 2.81, 7.05], [-4.86, 0.0, 9.35], [-2.43, 1.4, 11.56], [-4.86, 2.81, 12.49], [-2.43, 1.4, 14.5], [-4.86, 2.81, 15.44], [-4.86, 0.0, 17.62], [-2.43, 1.4, 19.81], [-4.86, 2.81, 20.74], [-2.43, 1.4, 22.75], [-4.86, 2.81, 23.68], [-4.86, 0.0, 25.96], [-2.43, 1.44, 28.03], [-4.9, 2.78, 28.92], [-4.86, -2.8, 6.5], [-0.0, 2.81, 7.05], [-7.29, -4.21, 9.35], [-4.86, -2.81, 11.56], [0.0, 2.81, 12.49], [-4.86, -2.81, 14.5], [0.0, 2.81, 15.44], [0.0, 0.0, 17.62], [-4.86, -2.81, 19.81], [0.0, 2.81, 20.74], [-4.86, -2.81, 22.75], [0.0, 2.81, 23.68], [-7.29, -4.21, 25.97], [-4.82, 5.59, 28.03], [-7.24, -1.42, 28.92], [-0.0, 5.61, 6.5], [-2.43, -1.4, 7.05], [-2.43, 4.21, 9.35], [0.0, 5.61, 11.56], [-2.43, 7.02, 12.49], [0.0, 5.61, 14.5], [-2.43, 7.02, 15.44], [-2.43, 4.21, 17.62], [0.0, 5.61, 19.81], [-2.43, 7.02, 20.74], [0.0, 5.61, 22.75], [-2.43, 7.02, 23.68], [-2.43, 4.21, 25.9], [-0.04, 5.59, 28.03], [-2.44, -1.35, 28.93], [-7.28, 0.01, 57.5], [-1.21, 2.12, 55.99], [-2.42, 4.23, 54.08], [-3.64, 2.12, 52.19], [-1.21, 2.12, 50.66], [-2.43, 4.22, 47.94], [-3.64, 2.12, 46.41], [-1.21, 2.12, 44.5], [-2.42, 4.23, 42.59], [-3.64, 2.12, 41.06], [-1.21, 2.11, 38.34], [-2.43, 4.22, 36.81], [-3.7, 2.14, 34.86], [-1.19, 2.18, 33.05], [-2.43, 4.23, 31.48], [-7.28, -4.19, 57.5], [-1.21, 6.33, 55.99], [-2.42, 0.02, 54.08], [-3.64, -2.09, 52.19], [-1.21, 6.33, 50.66], [-2.43, 0.01, 47.94], [-3.64, -2.09, 46.41], [-1.21, 6.33, 44.5], [-2.42, 0.02, 42.59], [-3.64, -2.09, 41.06], [-1.21, 6.32, 38.34], [-2.43, 0.01, 36.81], [-3.59, -2.05, 34.86], [-1.28, 6.32, 33.05], [-2.43, -0.13, 31.45], [-3.64, 2.12, 57.5], [-4.86, 0.02, 55.99], [-6.07, 2.12, 54.08], [-7.28, 0.02, 52.19], [-4.86, 0.02, 50.66], [-6.07, 2.11, 47.94], [-7.29, 0.01, 46.41], [-4.86, 0.01, 44.5], [-6.07, 2.12, 42.59], [-7.29, 0.02, 41.06], [-4.86, 0.01, 38.34], [-6.08, 2.12, 36.81], [-7.28, -0.05, 34.86], [-4.87, 0.02, 32.96], [-5.95, 2.2, 31.45], [-3.64, -2.09, 57.5], [-4.86, 4.23, 55.99], [-6.07, -2.09, 54.08], [-7.28, -4.19, 52.19], [-4.86, 4.23, 50.66], [-6.07, -2.09, 47.94], [-7.29, -4.2, 46.41], [-4.86, 4.22, 44.5], [-6.07, -2.09, 42.59], [-7.29, -4.19, 41.06], [-4.86, 4.22, 38.34], [-6.08, -2.09, 36.81], [-7.29, -4.19, 34.89], [-4.82, 4.18, 33.05], [-6.2, -2.01, 31.45]], "relaxed_positions_A": [[-2.43, 1.41, 6.5], [-4.86, 2.81, 7.05], [-4.86, 0.0, 9.35], [-2.43, 1.4, 11.56], [-4.86, 2.81, 12.49], [-2.43, 1.4, 14.5], [-4.86, 2.81, 15.44], [-4.86, 0.0, 17.62], [-2.43, 1.4, 19.81], [-4.86, 2.81, 20.74], [-2.43, 1.4, 22.75], [-4.86, 2.81, 23.68], [-4.86, -0.0, 25.92], [-2.42, 1.44, 28.09], [-4.88, 2.78, 28.92], [-4.86, -2.8, 6.5], [-0.0, 2.81, 7.05], [-7.29, -4.21, 9.35], [-4.86, -2.81, 11.56], [0.0, 2.81, 12.49], [-4.86, -2.81, 14.5], [0.0, 2.81, 15.44], [0.0, 0.0, 17.62], [-4.86, -2.81, 19.81], [0.0, 2.81, 20.74], [-4.86, -2.81, 22.75], [0.0, 2.81, 23.68], [-7.29, -4.21, 25.91], [-4.83, 5.59, 28.11], [-7.26, -1.4, 28.92], [-0.0, 5.61, 6.5], [-2.43, -1.4, 7.05], [-2.43, 4.21, 9.35], [0.0, 5.61, 11.56], [-2.43, 7.02, 12.49], [0.0, 5.61, 14.5], [-2.43, 7.02, 15.44], [-2.43, 4.21, 17.62], [0.0, 5.61, 19.81], [-2.43, 7.02, 20.74], [0.0, 5.61, 22.75], [-2.43, 7.02, 23.68], [-2.43, 4.21, 25.87], [-0.03, 5.6, 28.09], [-2.43, -1.37, 28.92], [-7.27, 0.02, 57.49], [-1.2, 2.13, 55.98], [-2.41, 4.23, 54.07], [-3.63, 2.13, 52.18], [-1.2, 2.13, 50.65], [-2.42, 4.22, 47.93], [-3.64, 2.12, 46.4], [-1.2, 2.12, 44.49], [-2.42, 4.23, 42.58], [-3.63, 2.13, 41.05], [-1.21, 2.12, 38.33], [-2.42, 4.23, 36.8], [-3.69, 2.14, 34.86], [-1.17, 2.18, 33.03], [-2.43, 4.21, 31.45], [-7.27, -4.19, 57.49], [-1.2, 6.34, 55.98], [-2.41, 0.02, 54.07], [-3.63, -2.08, 52.18], [-1.2, 6.34, 50.65], [-2.42, 0.02, 47.93], [-3.64, -2.09, 46.4], [-1.2, 6.33, 44.49], [-2.42, 0.02, 42.58], [-3.63, -2.08, 41.05], [-1.21, 6.33, 38.33], [-2.42, 0.02, 36.8], [-3.59, -2.06, 34.87], [-1.28, 6.32, 33.03], [-2.43, -0.09, 31.41], [-3.63, 2.12, 57.49], [-4.85, 0.02, 55.98], [-6.06, 2.13, 54.07], [-7.28, 0.02, 52.18], [-4.85, 0.02, 50.65], [-6.07, 2.12, 47.93], [-7.28, 0.02, 46.4], [-4.85, 0.02, 44.49], [-6.06, 2.13, 42.58], [-7.28, 0.02, 41.05], [-4.85, 0.02, 38.33], [-6.07, 2.12, 36.8], [-7.27, -0.05, 34.86], [-4.85, 0.0, 32.94], [-5.99, 2.15, 31.41], [-3.63, -2.09, 57.49], [-4.85, 4.23, 55.98], [-6.06, -2.08, 54.07], [-7.28, -4.19, 52.18], [-4.85, 4.23, 50.65], [-6.07, -2.09, 47.93], [-7.28, -4.19, 46.4], [-4.85, 4.23, 44.49], [-6.06, -2.08, 42.58], [-7.28, -4.19, 41.05], [-4.85, 4.22, 38.33], [-6.07, -2.09, 36.8], [-7.28, -4.2, 34.89], [-4.83, 4.15, 33.02], [-6.15, -2.05, 31.4]], "largest_force_eV_per_A": 0.013}, "notes_on_the_results": {"warnings": ["The slab of Bi₂Se₃ carries a field. The values are less sure for that.", "Over the whole zone, and with spin–orbit coupling, HSE06 leaves Bi₂Se₃ next to no gap, so it has no band edges to line up.", "The comparison with measurements had no search of the whole zone, and took every spin–orbit shift from r²SCAN, so it doesn't test how the edges of BaMg₂Bi₂ are found here."], "why_null": "Values of valence_offset_eV, conduction_offset_eV, interface_dipole_eV, alignment, hse06_gap_eV, bare_ionisation_energy_eV and bare_electron_affinity_eV that aren't known to be sound are left out."}, "run_times": ["structure search with the learned potential PET-MAD and D3 (105 atoms): 115 s on 16 vCPUs (Intel Xeon).", "r²SCAN+rVV10 potentials and edges of a bulk crystal in our DFT code, 2 runs (5 atoms): 4 to 10 s each on 16 vCPUs (AMD EPYC, Intel Xeon).", "HSE06 band edges of a bulk crystal in our DFT code, 2 runs (5 atoms): 9 s each on 16 vCPUs (AMD EPYC).", "r²SCAN+rVV10 relaxation of a slab in our DFT code, 3 runs (45 to 105 atoms): 39 to 747 s each on 16 vCPUs (AMD EPYC, Intel Xeon).", "r²SCAN+rVV10 single point of a slab in our DFT code, 3 runs (45 to 105 atoms): 46 to 266 s each on 16 vCPUs (AMD EPYC, Intel Xeon).", "HSE06 band edges of BaMg₂Bi₂, at listed points and over the zone, in our DFT code (5 atoms): 14 s on 16 vCPUs (Intel Xeon).", "HSE06 band edges of BaMg₂Bi₂ over the zone, without and with spin–orbit coupling, each started from r²SCAN, in our DFT code (5 atoms): 392 s on 16 vCPUs (Intel Xeon).", "HSE06 band edges of Bi₂Se₃, at listed points and over the zone, in our DFT code (5 atoms): 15 s on 16 vCPUs (AMD EPYC).", "HSE06 band edges of Bi₂Se₃ over the zone, without and with spin–orbit coupling, each started from r²SCAN, in our DFT code (5 atoms): 351 s on 16 vCPUs (Intel Xeon)."]}